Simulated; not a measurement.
{"material": "Pnma Pt₂Ge₃(100) on P-3m1 MgAl₂C₂(10-11)", "family": "metals on semiconductors and insulators", "design": {"substrate": "MgAl2C2", "film": "Pt2Ge3", "fit": 1}, "method": "One abrupt interface between two stoichiometric slabs in vacuum, at 0 K, with the film strained to the substrate. Indices are on the axes of each space group's standard setting. Each crystal was relaxed beforehand in r²SCAN+rVV10 in VASP. The learned potential PET-MAD ranked its faces and endings, and with D3 chose the arrangement, and but for magnetic metals and some other magnets set the film's thinning and inner displacements and each slab's far face, which DFT holds as they are. r²SCAN+rVV10 in our DFT code (PAW, 480 eV, dipole correction) relaxed up to 6 Å on each side of the interface, and the same atoms of each slab alone, for up to three pairs of endings. The values are those of the pair with the highest work of separation less the cost of its two cuts, which is the potential's less what the bare slabs gain in DFT. Band edges are those of the unstrained bulk crystals in HSE06, plus any spin–orbit shift from r²SCAN in VASP, lined up by the atoms' potentials in each slab's middle, and followed to the interface along any field there.", "check_against_measurements": {"summary": "The barriers were compared with published measurements on 249 pairs, whatever face was measured and with a pair's two barriers related by its measured gap, and were 0.45 eV off for electrons and 0.53 for holes (root mean square), with the largest misses on wide gaps. Their differences between two substrates under one metal beat predicting none, though for electrons only narrowly without the gaps of over 5 eV, but those between two metals on one substrate didn't: they were 0.44 eV off against 0.38, though 70% of those measured at 0.2 eV or more had the right sign. The works were compared with those of 62 pairs, mostly from liquid drops on ceramics or glass and then raised by 28% (the median by which the solid metals' calculated surface energies exceed their liquids' measured surface tensions), and were 0.76 J/m² too high on average, most of all on nitrides, SiC and diamond, and their differences were worse than predicting none (1.04 against 0.54 J/m²). The dipole is unchecked. Where two metals' barriers were calculated to differ by 0.65 eV or more, the measured difference was typically a third of that, so a ranking of metals is the calculation's, and may not hold in real contacts. The 25 electron barriers that were calculated at 0.6 eV or less, with 1.5 eV or more for holes, were 0.5 eV too low on average. About a fifth of the library was added after this comparison: most of its magnets, ordered alloys and semimetals, every crystal of over 24 atoms, and those with Pr, Nd or a noble gas. Eleven electron barriers with those metals, seven of them Cr's, were then 0.77 eV off, or 0.43 without Cr on BN, which was 2.2 eV too low. Three more were stopped unfinished.", "properties": {"electron barrier": {"bar": "missed, with an error in a change of substrate of 0.63 eV, against a bar of 0.40 and 1.31 for predicting no change", "least_change_taken_as_resolved": "0.65 eV"}, "hole barrier": {"bar": "missed, with an error in a change of substrate of 0.80 eV, against a bar of 0.40 and 1.71 for predicting no change", "least_change_taken_as_resolved": "0.8 eV"}}, "failed": {"a barrier's change between two metals on one substrate": "an error of 0.44 eV, against a bar of 0.40 and 0.38 for predicting no change", "work of separation": "an error in a change of 1.04 J/m², against a bar of 0.45 and 0.54 for predicting no change"}}, "known_limit": "Against measurements of liquid metals on crystals with a gap, this method's works of separation did worse than predicting no change. They are those of ideal, clean faces, and can be many times the measured ones, above all on diamond, SiC and nitrides.", "warnings": ["Nothing tests how far the two crystals would react in time, or whether this interface could be grown. Other faces, endings or oxygen contents can give very different values."], "substrate": {"formula": "MgAl2C2", "space_group": "P-3m1", "lattice_lengths_A": [3.366, 3.366, 5.76], "face": "(10-11)", "cells_in_the_ending": 1, "outer_planes_before_relaxing": "Al, MgC at 0.7 Å, C at 1.0 Å, Al at 1.6 Å", "on_the_relaxed_bare_face": "each element's outermost atom lies at a depth of 0.0 Å for Al, 0.4 Å for C and 0.6 Å for Mg", "hse06_gap_eV": 2.53, "r2scan_rvv10_gap_without_spin_orbit_coupling_eV": 2.13, "spin_orbit_coupling_included": false, "bare_ionisation_energy_eV": 4.1, "bare_electron_affinity_eV": 1.58}, "film": {"formula": "Pt2Ge3", "space_group": "Pnma", "lattice_lengths_A": [16.372, 3.434, 6.205], "face": "(100)", "cells_in_the_ending": 1, "outer_planes_before_relaxing": "Pt, Ge at 1.0 Å, Ge at 1.6 Å, Pt at 2.6 Å", "on_the_relaxed_bare_face": "each element's outermost atom lies at a depth of 0.0 Å for Pt and 0.6 Å for Ge", "note": "The lattice lengths are the unstrained crystal's, and the bare levels the strained film's.", "bare_work_function_eV": 4.71}, "fit": "2 cells of Pt₂Ge₃(100) on 2 of MgAl₂C₂(10-11), with [010] along [1-210], in 43.5 Å² and 110 atoms; the film is strained by +4.0% and −2.0% in the plane and −0.4% along its normal", "values": {"electron_barrier_eV": 1.97, "hole_barrier_eV": 0.56, "work_of_separation_J_per_m2": 2.15, "shortest_distance_across_A": 2.21, "interface_dipole_eV": 1.16}, "standard_errors": {}, "definitions": {"electron_barrier_eV": "The substrate's conduction edge less the Fermi level.", "hole_barrier_eV": "The Fermi level less the substrate's valence edge.", "work_of_separation_J_per_m2": "The energy to part the interface into two relaxed slabs, with the film still strained.", "shortest_distance_across_A": "The shortest distance between an atom of the substrate and one of the film.", "interface_dipole_eV": "How far joining raises the film's levels against the substrate's, from where a common vacuum level puts them."}, "search": ["the learned potential PET-MAD, with D3's dispersion, relaxed 32 placings of 2 pairs of endings, and has a work of separation of 2.23 J/m² for this one", "MgAl₂C₂ ends, before relaxing and in one cell of its face, in Al, MgC at 0.7 Å, C at 1.0 Å, Al at 1.6 Å", "Pt₂Ge₃ ends, before relaxing and in one cell of its face, in Pt, Ge at 1.0 Å, Ge at 1.6 Å, Pt at 2.6 Å"], "other_endings": ["in the same DFT with Pt₂Ge₃ ending in Ge, Ge at 0.7 Å, Pt₂ at 1.8 Å, Ge at 3.0 Å, which ranks 1.04 J/m² behind: electron barrier 2.08 eV, hole barrier 0.45 eV, dipole +1.15 eV and work of separation 1.09 J/m², with a bare work function of 4.81 eV for Pt₂Ge₃ and Ge–Al nearest across (its joined cell's furthest atom, of Al, moved 0.17 Å; less sure, for charge in r²SCAN's own bands)"], "bonding": "shortest distance across 2.21 Å (Pt–C, the film's atom first); contacts within 1.17 times their covalent radii and 0.7 Å of both atoms' shortest: Pt–C 4.6 per nm² at 2.21 Å, Pt–Al 4.6 per nm² at 2.49 Å, Pt–Mg 4.6 per nm² at 2.83 Å", "structure": {"cell_A": [[3.366, 0.0, 0.0], [0.0, 12.912, 0.0], [0.0, 0.0, 48.0]], "symbols": "Al C Mg C Al Al C Mg C Al Al C Mg C Al Al C Mg C Al Al C Mg C Al Al C Mg C Al Al C Mg C Al Al C Mg C Al Al C Mg C Al Al C Mg C Al Al C Mg C Al Al C Mg C Al Al C Mg C Al Al C Mg C Al Ge Ge Pt Pt Ge Ge Pt Ge Ge Pt Ge Ge Pt Pt Ge Ge Pt Ge Ge Pt Ge Ge Pt Pt Ge Ge Pt Ge Ge Pt Ge Ge Pt Pt Ge Ge Pt Ge Ge Pt", "substrate_atoms": 70, "positions_from_the_learned_potential_A": [[3.36, 2.27, 7.31], [1.68, 3.17, 7.75], [0.0, 5.13, 7.88], [3.36, 0.4, 8.12], [1.68, 1.17, 8.83], [1.68, 3.65, 9.71], [0.0, 4.5, 10.39], [1.68, 6.33, 10.59], [1.68, 1.69, 10.76], [3.37, 2.56, 11.39], [3.37, 4.97, 12.34], [1.68, 5.82, 13.0], [1.68, 1.19, 13.17], [3.37, 3.02, 13.33], [1.68, 3.87, 13.99], [1.68, 6.28, 14.94], [1.68, 0.68, 15.6], [3.37, 2.51, 15.77], [1.68, 4.33, 15.93], [0.0, 5.18, 16.59], [1.68, 1.14, 17.55], [0.0, 2.0, 18.2], [1.68, 3.82, 18.37], [3.37, 5.65, 18.53], [3.36, 0.04, 19.2], [0.01, 2.46, 20.15], [1.7, 3.32, 20.79], [0.06, 5.14, 21.0], [3.36, 0.52, 21.13], [1.67, 1.36, 21.8], [1.77, 3.76, 22.77], [0.1, 4.67, 23.34], [3.2, 12.86, 23.6], [1.78, 1.86, 23.72], [0.09, 2.63, 24.46], [1.68, 8.73, 7.31], [3.36, 9.63, 7.75], [1.69, 11.58, 7.88], [1.68, 6.86, 8.12], [3.36, 7.63, 8.83], [3.37, 10.11, 9.71], [1.68, 10.96, 10.39], [3.36, 12.79, 10.59], [0.0, 8.15, 10.76], [1.68, 9.01, 11.39], [1.68, 11.42, 12.34], [0.0, 12.28, 13.0], [3.37, 7.65, 13.17], [1.68, 9.47, 13.33], [0.0, 10.32, 13.99], [3.37, 12.74, 14.94], [0.0, 7.14, 15.6], [1.68, 8.96, 15.77], [3.37, 10.79, 15.93], [1.68, 11.64, 16.59], [3.37, 7.6, 17.55], [1.68, 8.45, 18.2], [3.37, 10.28, 18.37], [1.68, 12.1, 18.53], [1.69, 6.5, 19.2], [1.68, 8.92, 20.15], [3.35, 9.78, 20.79], [1.62, 11.59, 21.0], [1.69, 6.98, 21.13], [0.01, 7.81, 21.8], [3.28, 10.21, 22.77], [1.59, 11.12, 23.34], [1.85, 6.41, 23.59], [3.27, 8.32, 23.72], [1.6, 9.08, 24.47], [0.85, 2.55, 40.69], [2.53, 12.29, 40.08], [2.53, 1.78, 38.96], [0.85, 10.78, 38.84], [0.85, 0.17, 37.8], [2.53, 9.98, 37.08], [2.53, 1.12, 36.11], [2.53, 11.67, 35.19], [0.84, 1.98, 34.5], [0.84, 10.81, 33.55], [0.84, 0.32, 32.61], [2.53, 9.87, 31.91], [2.53, 1.09, 30.88], [0.88, 11.44, 30.66], [0.83, 2.66, 29.61], [2.56, 12.22, 28.96], [2.48, 1.72, 27.94], [2.84, 10.56, 27.07], [0.84, 0.64, 26.45], [1.18, 11.33, 25.48], [0.85, 9.01, 40.69], [2.53, 5.83, 40.08], [2.53, 8.23, 38.96], [0.85, 4.33, 38.84], [0.85, 6.63, 37.8], [2.53, 3.53, 37.08], [2.53, 7.57, 36.11], [2.53, 5.21, 35.19], [0.84, 8.44, 34.5], [0.84, 4.36, 33.55], [0.84, 6.78, 32.61], [2.53, 3.41, 31.91], [2.53, 7.55, 30.88], [0.8, 4.98, 30.66], [0.87, 9.11, 29.61], [2.49, 5.76, 28.96], [2.58, 8.18, 27.94], [2.22, 4.1, 27.07], [0.85, 7.1, 26.45], [0.51, 4.88, 25.48]], "relaxed_positions_A": [[3.36, 2.27, 7.31], [1.68, 3.17, 7.75], [0.0, 5.13, 7.88], [3.36, 0.4, 8.12], [1.68, 1.17, 8.83], [1.68, 3.65, 9.71], [0.0, 4.5, 10.39], [1.68, 6.33, 10.59], [1.68, 1.69, 10.76], [3.37, 2.56, 11.39], [3.37, 4.97, 12.34], [1.68, 5.82, 13.0], [1.68, 1.19, 13.17], [3.37, 3.02, 13.33], [1.68, 3.87, 13.99], [1.68, 6.28, 14.94], [1.68, 0.68, 15.6], [3.37, 2.51, 15.77], [1.68, 4.33, 15.93], [0.0, 5.18, 16.59], [1.68, 1.14, 17.55], [0.0, 2.0, 18.2], [1.68, 3.82, 18.37], [3.37, 5.65, 18.53], [3.36, 0.05, 19.19], [0.01, 2.47, 20.15], [1.7, 3.33, 20.81], [0.07, 5.15, 20.97], [3.36, 0.52, 21.13], [1.68, 1.36, 21.8], [1.78, 3.77, 22.77], [0.11, 4.67, 23.4], [3.22, 12.86, 23.59], [1.79, 1.87, 23.72], [0.1, 2.64, 24.43], [1.68, 8.73, 7.31], [3.36, 9.63, 7.75], [1.69, 11.58, 7.88], [1.68, 6.86, 8.12], [3.36, 7.63, 8.83], [3.37, 10.11, 9.71], [1.68, 10.96, 10.39], [3.36, 12.79, 10.59], [0.0, 8.15, 10.76], [1.68, 9.01, 11.39], [1.68, 11.42, 12.34], [0.0, 12.28, 13.0], [3.37, 7.65, 13.17], [1.68, 9.47, 13.33], [0.0, 10.32, 13.99], [3.37, 12.74, 14.94], [0.0, 7.14, 15.6], [1.68, 8.96, 15.77], [3.37, 10.79, 15.93], [1.68, 11.64, 16.59], [3.37, 7.6, 17.55], [1.68, 8.45, 18.2], [3.37, 10.28, 18.37], [1.68, 12.1, 18.53], [1.69, 6.5, 19.19], [1.68, 8.92, 20.15], [3.35, 9.79, 20.81], [1.61, 11.6, 20.97], [1.69, 6.98, 21.13], [0.0, 7.82, 21.8], [3.27, 10.23, 22.77], [1.57, 11.13, 23.4], [1.83, 6.4, 23.59], [3.26, 8.33, 23.72], [1.58, 9.09, 24.43], [0.85, 2.46, 40.77], [2.53, 12.2, 40.16], [2.53, 1.69, 39.03], [0.85, 10.7, 38.91], [0.85, 0.08, 37.88], [2.53, 9.89, 37.15], [2.53, 1.03, 36.18], [2.53, 11.58, 35.26], [0.84, 1.89, 34.57], [0.84, 10.72, 33.63], [0.84, 0.23, 32.68], [2.53, 9.78, 31.98], [2.53, 1.0, 30.96], [0.88, 11.36, 30.74], [0.81, 2.57, 29.7], [2.56, 12.11, 29.02], [2.46, 1.62, 28.04], [2.79, 10.43, 27.13], [0.82, 0.58, 26.52], [1.13, 11.26, 25.55], [0.85, 8.92, 40.77], [2.53, 5.74, 40.16], [2.53, 8.14, 39.03], [0.85, 4.24, 38.91], [0.85, 6.54, 37.88], [2.53, 3.44, 37.15], [2.53, 7.48, 36.18], [2.53, 5.12, 35.26], [0.84, 8.35, 34.57], [0.84, 4.27, 33.63], [0.84, 6.69, 32.68], [2.53, 3.33, 31.98], [2.53, 7.46, 30.96], [0.8, 4.9, 30.74], [0.88, 9.03, 29.7], [2.5, 5.65, 29.02], [2.59, 8.07, 28.04], [2.27, 3.97, 27.13], [0.87, 7.04, 26.52], [0.56, 4.81, 25.56]], "largest_force_eV_per_A": 0.038}, "run_times": ["structure search with the learned potential PET-MAD and D3 (110 atoms): 232 s on 16 vCPUs (AMD EPYC).", "r²SCAN+rVV10 potentials and edges of a bulk crystal in our DFT code (5 atoms): 4 s on 16 vCPUs (AMD EPYC).", "HSE06 band edges of a bulk crystal in our DFT code (5 atoms): 6 s on 16 vCPUs (AMD EPYC).", "r²SCAN+rVV10 relaxation of a slab in our DFT code, 5 runs (40 to 110 atoms): 56 to 1,213 s each on 16 vCPUs (AMD EPYC, Intel Xeon).", "r²SCAN+rVV10 single point of a slab in our DFT code, 5 runs (40 to 110 atoms): 109 to 485 s each on 16 vCPUs (Intel Xeon)."]}